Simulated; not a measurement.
{"material": "Pnma Ca₂Ge(100) on P2₁2₁2₁ Ag₂SiO₃(010)", "family": "junctions of semiconductors and insulators", "design": {"substrate": "Ag2SiO3", "film": "Ca2Ge", "fit": 1}, "method": "One abrupt interface between two stoichiometric slabs in vacuum, at 0 K, with the film strained to the substrate. Indices are on the axes of each space group's standard setting. Each crystal was relaxed beforehand in r²SCAN+rVV10 in VASP. The learned potential PET-MAD ranked its faces and endings, and with D3 chose the arrangement, and but for magnetic metals and some other magnets set the film's thinning and inner displacements and each slab's far face, which DFT holds as they are. r²SCAN+rVV10 in our DFT code (PAW, 480 eV, dipole correction) relaxed up to 6 Å on each side of the interface, and the same atoms of each slab alone, for up to three pairs of endings. The values are those of the pair with the highest work of separation less the cost of its two cuts, which is the potential's less what the bare slabs gain in DFT. Band edges are those of the unstrained bulk crystals in HSE06, plus any spin–orbit shift from r²SCAN in VASP, lined up by the atoms' potentials in each slab's middle, and followed to the interface along any field there.", "check_against_measurements": {"summary": "The valence offsets were compared with published measurements on 103 pairs, whatever face was measured, and the conduction offsets on 40, many of them derived from measured gaps. They were 0.91 and 0.93 eV off (root mean square). Half of the valence offsets were within 0.38 eV, but 19 missed by over 1 eV, and the worst by 3.9 eV. Sorted afterwards, those with a face that is said to be made neutral by a partly filled plane, or with a warning of a field, did no better than predicting no change, and those with a gap of over 6 eV were about 1.2 eV off. The work and the dipole are unchecked. About a fifth of the library was added after this comparison: most of its magnets, ordered alloys and semimetals, every crystal of over 24 atoms, and those with Pr, Nd or a noble gas.", "properties": {"valence offset": {"bar": "missed, with a mean error in a change of 0.92 eV, against a bar of 0.35 and 1.76 for predicting no change", "least_change_taken_as_resolved": "0.95 eV"}, "conduction offset": {"bar": "missed, with a mean error in a change of 0.70 eV, against a bar of 0.35 and 1.42 for predicting no change", "least_change_taken_as_resolved": "0.95 eV"}}}, "warnings": ["Nothing tests how far the two crystals would react in time, or whether this interface could be grown. Other faces, endings or oxygen contents can give very different values."], "caution": "Some of these results are doubtful; see the notes after them.", "substrate": {"formula": "Ag2SiO3", "space_group": "P2_12_12_1", "lattice_lengths_A": [4.551, 6.998, 9.953], "face": "(010)", "cells_in_the_ending": 1, "outer_planes_before_relaxing": "AgO, AgSiO at 1.7 Å, O at 2.0 Å, O₂ at 3.0 Å (the cut goes through a plane of Ag₂O, and leaves it partly filled, with AgO)", "on_the_relaxed_bare_face": "each element's outermost atom lies at a depth of 0.0 Å for O, 0.3 Å for Ag and 1.5 Å for Si", "hse06_gap_eV": 2.02, "r2scan_rvv10_gap_without_spin_orbit_coupling_eV": 0.99, "spin_orbit_coupling_included": true, "bare_ionisation_energy_eV": 6.85, "bare_electron_affinity_eV": 4.84}, "film": {"formula": "Ca2Ge", "space_group": "Pnma", "lattice_lengths_A": [7.615, 4.823, 8.999], "face": "(100)", "cells_in_the_ending": 1, "outer_planes_before_relaxing": "Ca, Ca at 1.0 Å, Ge₂ at 1.8 Å, Ca at 2.5 Å (the cut goes through a plane of Ca₂, and leaves it partly filled, with Ca)", "on_the_relaxed_bare_face": "each element's outermost atom lies at a depth of 0.0 Å for Ca and 1.2 Å for Ge", "note": "The lattice lengths are the unstrained crystal's, and the bare levels the strained film's.", "hse06_gap_eV": 0.69, "r2scan_rvv10_gap_without_spin_orbit_coupling_eV": 0.56, "spin_orbit_coupling_included": true, "bare_ionisation_energy_eV": 2.56, "bare_electron_affinity_eV": 1.86}, "fit": "2 cells of Ca₂Ge(100) on 2 of Ag₂SiO₃(010), with [001] along [100], in 90.6 Å² and 240 atoms; the film is strained by +3.2% and +1.1% in the plane and −1.6% along its normal", "values": {"valence_offset_eV": 1.6, "conduction_offset_eV": 0.27, "work_of_separation_J_per_m2": 2.66, "shortest_distance_across_A": 2.16, "interface_dipole_eV": -2.7, "alignment": "staggered (type II), with the lower conduction edge in Ag₂SiO₃ and the higher valence edge in Ca₂Ge"}, "standard_errors": {}, "definitions": {"valence_offset_eV": "The film's valence edge less the substrate's.", "conduction_offset_eV": "The film's conduction edge less the substrate's.", "work_of_separation_J_per_m2": "The energy to part the interface into two relaxed slabs, with the film still strained.", "shortest_distance_across_A": "The shortest distance between an atom of the substrate and one of the film.", "interface_dipole_eV": "How far joining raises the film's levels against the substrate's, from where a common vacuum level puts them."}, "search": ["the learned potential PET-MAD, with D3's dispersion, relaxed 32 placings, and has a work of separation of 2.50 J/m² for this one", "Ag₂SiO₃ ends, before relaxing and in one cell of its face, in AgO, AgSiO at 1.7 Å, O at 2.0 Å, O₂ at 3.0 Å (the cut goes through a plane of Ag₂O, and leaves it partly filled, with AgO)", "Ca₂Ge ends, before relaxing and in one cell of its face, in Ca, Ca at 1.0 Å, Ge₂ at 1.8 Å, Ca at 2.5 Å (the cut goes through a plane of Ca₂, and leaves it partly filled, with Ca)"], "other_endings": [], "bonding": "shortest distance across 2.16 Å (Ca–O, the film's atom first); contacts within 1.17 times their covalent radii and 0.7 Å of both atoms' shortest: Ca–O 11.0 per nm² at 2.16–2.60 Å, Ge–Ag 2.2 per nm² at 2.48–2.63 Å, Ca–Ag 3.3 per nm² at 3.01–3.08 Å", "structure": {"cell_A": [[9.102, 0.0, 0.0], [0.0, 9.953, 0.0], [0.0, 0.0, 61.44]], "symbols": "Ag O Ag Si O O O O Si Ag Ag O O Ag Ag Si O O O O Si Ag Ag O O Ag Ag Si O O O O Si Ag Ag O O Ag Ag Si O O O O Si Ag Ag O O Ag Ag Si O O O O Si Ag Ag O O Ag Ag Si O O O O Si Ag Ag O O Ag Ag Si O O O O Si Ag O Ag Ag O Ag Si O O O O Si Ag Ag O O Ag Ag Si O O O O Si Ag Ag O O Ag Ag Si O O O O Si Ag Ag O O Ag Ag Si O O O O Si Ag Ag O O Ag Ag Si O O O O Si Ag Ag O O Ag Ag Si O O O O Si Ag Ag O O Ag Ag Si O O O O Si Ag O Ag Ca Ca Ge Ge Ca Ca Ca Ca Ge Ge Ca Ca Ca Ca Ge Ge Ca Ca Ca Ca Ge Ge Ca Ca Ca Ca Ge Ge Ca Ca Ca Ca Ge Ge Ca Ca Ca Ca Ge Ge Ca Ca Ca Ca Ge Ge Ca Ca Ca Ca Ge Ge Ca Ca Ca Ca Ge Ge Ca Ca Ca Ca Ge Ge Ca Ca Ca Ca Ge Ge Ca Ca", "substrate_atoms": 168, "positions_from_the_learned_potential_A": [[1.98, 6.81, 7.27], [0.23, 5.71, 6.95], [0.62, 8.76, 8.73], [4.21, 5.6, 8.43], [3.55, 7.1, 8.77], [3.06, 4.46, 8.65], [0.78, 5.33, 9.62], [1.32, 2.73, 9.78], [1.98, 4.21, 9.85], [2.67, 1.15, 9.98], [2.32, 7.5, 10.48], [4.14, 9.67, 10.49], [2.63, 4.5, 11.31], [4.45, 2.78, 11.53], [4.12, 5.96, 11.9], [0.22, 9.34, 11.93], [0.86, 7.84, 12.03], [1.37, 0.5, 12.28], [3.65, 9.44, 13.13], [3.2, 2.1, 13.38], [2.51, 0.63, 13.46], [1.83, 3.81, 13.52], [2.18, 7.18, 13.78], [0.41, 5.34, 13.99], [1.86, 0.36, 14.91], [0.1, 2.2, 15.11], [0.45, 8.78, 15.38], [4.32, 5.61, 15.43], [3.62, 7.08, 15.52], [3.18, 4.46, 15.77], [0.9, 5.49, 16.63], [1.35, 2.88, 16.87], [2.04, 4.35, 16.96], [2.72, 1.17, 17.02], [2.37, 7.75, 17.28], [4.14, 9.59, 17.49], [2.69, 4.61, 18.41], [4.45, 2.77, 18.61], [4.1, 6.15, 18.88], [0.23, 9.32, 18.93], [0.93, 7.85, 19.02], [1.38, 0.51, 19.27], [3.65, 9.44, 20.12], [3.2, 2.1, 20.37], [2.51, 0.63, 20.46], [1.83, 3.81, 20.52], [2.18, 7.18, 20.78], [0.41, 5.34, 20.99], [1.86, 0.36, 21.9], [0.1, 2.2, 22.11], [0.45, 8.78, 22.37], [4.32, 5.61, 22.43], [3.62, 7.08, 22.52], [3.18, 4.46, 22.76], [0.9, 5.49, 23.62], [1.35, 2.88, 23.87], [2.04, 4.35, 23.96], [2.72, 1.17, 24.01], [2.37, 7.75, 24.28], [4.14, 9.59, 24.48], [2.69, 4.61, 25.4], [4.45, 2.77, 25.61], [4.1, 6.15, 25.87], [0.23, 9.32, 25.93], [0.93, 7.85, 26.02], [1.4, 0.52, 26.19], [3.68, 9.4, 27.12], [3.15, 2.03, 27.48], [2.49, 0.55, 27.44], [1.83, 3.99, 27.41], [1.88, 7.31, 28.13], [8.6, 6.71, 28.58], [1.81, 9.88, 28.74], [9.07, 2.44, 28.96], [0.08, 9.62, 30.03], [4.38, 5.64, 29.53], [3.5, 6.93, 29.89], [3.4, 4.29, 29.55], [1.02, 5.29, 30.05], [1.4, 2.76, 30.49], [2.11, 4.2, 30.58], [2.58, 0.84, 30.9], [2.47, 4.71, 32.06], [4.81, 0.05, 32.19], [6.53, 6.81, 7.27], [4.78, 5.71, 6.95], [5.17, 8.76, 8.73], [8.76, 5.6, 8.43], [8.1, 7.1, 8.77], [7.61, 4.46, 8.65], [5.33, 5.33, 9.62], [5.87, 2.73, 9.78], [6.53, 4.21, 9.85], [7.22, 1.15, 9.98], [6.87, 7.5, 10.48], [8.69, 9.67, 10.49], [7.18, 4.5, 11.31], [9.0, 2.78, 11.53], [8.67, 5.96, 11.9], [4.77, 9.34, 11.93], [5.41, 7.84, 12.03], [5.92, 0.5, 12.28], [8.2, 9.44, 13.13], [7.75, 2.1, 13.38], [7.06, 0.63, 13.46], [6.38, 3.81, 13.52], [6.73, 7.18, 13.78], [4.97, 5.34, 13.99], [6.41, 0.36, 14.91], [4.65, 2.2, 15.11], [5.0, 8.78, 15.38], [8.87, 5.61, 15.43], [8.17, 7.08, 15.52], [7.73, 4.46, 15.77], [5.45, 5.49, 16.63], [5.9, 2.88, 16.87], [6.6, 4.35, 16.96], [7.27, 1.17, 17.02], [6.92, 7.75, 17.28], [8.69, 9.59, 17.49], [7.24, 4.61, 18.41], [9.0, 2.77, 18.61], [8.66, 6.15, 18.88], [4.78, 9.32, 18.93], [5.48, 7.85, 19.02], [5.93, 0.51, 19.27], [8.2, 9.44, 20.12], [7.75, 2.1, 20.37], [7.06, 0.63, 20.46], [6.38, 3.81, 20.52], [6.73, 7.18, 20.78], [4.97, 5.34, 20.99], [6.41, 0.36, 21.9], [4.65, 2.2, 22.11], [5.0, 8.78, 22.37], [8.87, 5.61, 22.43], [8.17, 7.08, 22.52], [7.73, 4.46, 22.76], [5.45, 5.49, 23.62], [5.9, 2.88, 23.87], [6.6, 4.35, 23.96], [7.27, 1.17, 24.01], [6.92, 7.75, 24.28], [8.69, 9.59, 24.48], [7.24, 4.61, 25.4], [9.0, 2.77, 25.61], [8.66, 6.15, 25.87], [4.78, 9.32, 25.93], [5.48, 7.85, 26.02], [5.94, 0.53, 26.18], [8.24, 9.54, 27.13], [7.62, 2.15, 27.41], [7.01, 0.62, 27.43], [6.31, 3.85, 27.64], [6.79, 7.36, 27.69], [5.2, 5.58, 28.18], [6.28, 0.19, 28.78], [4.63, 1.96, 29.42], [4.32, 9.09, 29.67], [8.65, 6.01, 30.0], [8.51, 6.92, 31.33], [7.66, 4.68, 30.33], [5.28, 5.51, 30.96], [5.96, 2.95, 31.51], [6.47, 4.47, 31.44], [7.06, 1.04, 30.75], [6.98, 4.83, 32.96], [0.13, 1.36, 32.32], [4.91, 1.84, 54.49], [1.22, 1.84, 53.93], [3.16, 4.33, 53.38], [7.56, 1.83, 52.95], [6.14, 4.32, 52.34], [0.48, 4.32, 51.43], [3.78, 1.84, 51.09], [7.38, 1.83, 49.99], [5.77, 4.32, 49.35], [1.22, 1.83, 49.34], [2.82, 4.33, 48.64], [8.31, 4.31, 47.6], [5.03, 1.84, 47.35], [1.42, 1.83, 46.3], [3.03, 4.32, 45.6], [7.58, 1.83, 45.6], [5.97, 4.31, 44.9], [0.48, 4.33, 43.85], [3.76, 1.82, 43.6], [7.38, 1.84, 42.55], [5.77, 4.32, 41.86], [1.22, 1.83, 41.84], [2.82, 4.33, 41.15], [8.31, 4.31, 40.11], [5.03, 1.84, 39.85], [1.42, 1.83, 38.81], [3.03, 4.32, 38.11], [7.59, 1.71, 38.23], [6.07, 4.21, 37.59], [0.83, 4.55, 36.14], [3.53, 1.63, 36.05], [6.5, 2.53, 33.72], [4.15, 4.39, 35.42], [0.58, 2.04, 34.71], [3.64, 6.56, 32.28], [0.28, 5.09, 32.67], [4.91, 6.81, 54.49], [1.22, 6.81, 53.93], [3.16, 9.3, 53.38], [7.56, 6.81, 52.95], [6.14, 9.3, 52.34], [0.48, 9.3, 51.43], [3.78, 6.81, 51.09], [7.38, 6.81, 49.99], [5.77, 9.3, 49.35], [1.22, 6.81, 49.34], [2.82, 9.31, 48.64], [8.31, 9.29, 47.6], [5.03, 6.82, 47.35], [1.42, 6.8, 46.3], [3.03, 9.29, 45.6], [7.58, 6.8, 45.6], [5.97, 9.29, 44.9], [0.48, 9.31, 43.85], [3.76, 6.8, 43.6], [7.38, 6.82, 42.55], [5.77, 9.3, 41.86], [1.22, 6.81, 41.84], [2.82, 9.31, 41.15], [8.31, 9.29, 40.11], [5.03, 6.82, 39.85], [1.42, 6.8, 38.81], [3.03, 9.29, 38.11], [7.57, 6.78, 38.13], [5.9, 9.26, 37.37], [0.08, 9.38, 36.43], [3.43, 7.16, 36.01], [6.79, 6.23, 34.84], [5.3, 8.99, 34.4], [0.78, 7.17, 34.65], [2.19, 9.56, 33.62], [7.88, 8.57, 32.6]], "relaxed_positions_A": [[1.98, 6.81, 7.27], [0.23, 5.71, 6.95], [0.62, 8.76, 8.73], [4.21, 5.6, 8.43], [3.55, 7.1, 8.77], [3.06, 4.46, 8.65], [0.78, 5.33, 9.62], [1.32, 2.73, 9.78], [1.98, 4.21, 9.85], [2.67, 1.15, 9.98], [2.32, 7.5, 10.48], [4.14, 9.67, 10.49], [2.63, 4.5, 11.31], [4.45, 2.78, 11.53], [4.12, 5.96, 11.9], [0.22, 9.34, 11.93], [0.86, 7.84, 12.03], [1.37, 0.5, 12.28], [3.65, 9.44, 13.13], [3.2, 2.1, 13.38], [2.51, 0.63, 13.46], [1.83, 3.81, 13.52], [2.18, 7.18, 13.78], [0.41, 5.34, 13.99], [1.86, 0.36, 14.91], [0.1, 2.2, 15.11], [0.45, 8.78, 15.38], [4.32, 5.61, 15.43], [3.62, 7.08, 15.52], [3.18, 4.46, 15.77], [0.9, 5.49, 16.63], [1.35, 2.88, 16.87], [2.04, 4.35, 16.96], [2.72, 1.17, 17.02], [2.37, 7.75, 17.28], [4.14, 9.59, 17.49], [2.69, 4.61, 18.41], [4.45, 2.77, 18.61], [4.1, 6.15, 18.88], [0.23, 9.32, 18.93], [0.93, 7.85, 19.02], [1.38, 0.51, 19.27], [3.65, 9.44, 20.12], [3.2, 2.1, 20.37], [2.51, 0.63, 20.46], [1.83, 3.81, 20.52], [2.18, 7.18, 20.78], [0.41, 5.34, 20.99], [1.86, 0.36, 21.9], [0.1, 2.2, 22.11], [0.45, 8.78, 22.37], [4.32, 5.61, 22.43], [3.62, 7.08, 22.52], [3.18, 4.46, 22.76], [0.9, 5.49, 23.62], [1.35, 2.88, 23.87], [2.04, 4.35, 23.96], [2.72, 1.17, 24.01], [2.37, 7.75, 24.28], [4.14, 9.59, 24.48], [2.69, 4.61, 25.4], [4.45, 2.77, 25.61], [4.1, 6.15, 25.87], [0.23, 9.32, 25.93], [0.93, 7.85, 26.02], [1.39, 0.51, 26.15], [3.67, 9.5, 27.13], [3.11, 2.2, 27.25], [2.51, 0.72, 27.36], [1.77, 4.08, 27.39], [2.12, 7.25, 27.77], [8.67, 6.94, 28.77], [1.79, 10.27, 28.73], [9.17, 2.15, 29.13], [0.05, 9.18, 29.64], [4.47, 5.56, 29.4], [3.44, 6.82, 29.46], [3.66, 4.13, 29.69], [1.17, 4.92, 29.48], [1.62, 2.62, 30.65], [2.22, 4.08, 30.51], [2.42, 0.43, 30.96], [2.35, 4.92, 31.87], [4.86, -0.22, 32.25], [6.53, 6.81, 7.27], [4.78, 5.71, 6.95], [5.17, 8.76, 8.73], [8.76, 5.6, 8.43], [8.1, 7.1, 8.77], [7.61, 4.46, 8.65], [5.33, 5.33, 9.62], [5.87, 2.73, 9.78], [6.53, 4.21, 9.85], [7.22, 1.15, 9.98], [6.87, 7.5, 10.48], [8.69, 9.67, 10.49], [7.18, 4.5, 11.31], [9.0, 2.78, 11.53], [8.67, 5.96, 11.9], [4.77, 9.34, 11.93], [5.41, 7.84, 12.03], [5.92, 0.5, 12.28], [8.2, 9.44, 13.13], [7.75, 2.1, 13.38], [7.06, 0.63, 13.46], [6.38, 3.81, 13.52], [6.73, 7.18, 13.78], [4.97, 5.34, 13.99], [6.41, 0.36, 14.91], [4.65, 2.2, 15.11], [5.0, 8.78, 15.38], [8.87, 5.61, 15.43], [8.17, 7.08, 15.52], [7.73, 4.46, 15.77], [5.45, 5.49, 16.63], [5.9, 2.88, 16.87], [6.6, 4.35, 16.96], [7.27, 1.17, 17.02], [6.92, 7.75, 17.28], [8.69, 9.59, 17.49], [7.24, 4.61, 18.41], [9.0, 2.77, 18.61], [8.66, 6.15, 18.88], [4.78, 9.32, 18.93], [5.48, 7.85, 19.02], [5.93, 0.51, 19.27], [8.2, 9.44, 20.12], [7.75, 2.1, 20.37], [7.06, 0.63, 20.46], [6.38, 3.81, 20.52], [6.73, 7.18, 20.78], [4.97, 5.34, 20.99], [6.41, 0.36, 21.9], [4.65, 2.2, 22.11], [5.0, 8.78, 22.37], [8.87, 5.61, 22.43], [8.17, 7.08, 22.52], [7.73, 4.46, 22.76], [5.45, 5.49, 23.62], [5.9, 2.88, 23.87], [6.6, 4.35, 23.96], [7.27, 1.17, 24.01], [6.92, 7.75, 24.28], [8.69, 9.59, 24.48], [7.24, 4.61, 25.4], [9.0, 2.77, 25.61], [8.66, 6.15, 25.87], [4.78, 9.32, 25.93], [5.48, 7.85, 26.02], [5.96, 0.5, 26.21], [8.24, 9.46, 27.12], [7.73, 2.08, 27.41], [7.04, 0.59, 27.44], [6.41, 3.73, 27.66], [6.79, 7.24, 27.74], [5.24, 5.43, 28.01], [6.39, 0.15, 28.82], [4.75, 2.01, 30.52], [4.46, 9.23, 29.6], [9.05, 5.94, 29.94], [9.55, 6.8, 31.24], [7.9, 4.91, 30.52], [5.42, 5.81, 30.73], [6.16, 3.55, 32.02], [6.59, 5.01, 31.55], [7.24, 0.75, 30.85], [7.11, 5.96, 32.77], [0.21, 1.52, 32.44], [4.32, 1.89, 54.51], [0.62, 1.89, 53.95], [2.57, 4.38, 53.4], [6.97, 1.89, 52.98], [5.55, 4.38, 52.36], [-0.11, 4.38, 51.45], [3.19, 1.89, 51.11], [6.79, 1.89, 50.01], [5.18, 4.38, 49.38], [0.63, 1.89, 49.36], [2.23, 4.38, 48.67], [7.72, 4.36, 47.62], [4.44, 1.9, 47.37], [0.82, 1.88, 46.32], [2.44, 4.37, 45.62], [6.98, 1.88, 45.62], [5.38, 4.37, 44.92], [-0.11, 4.38, 43.87], [3.17, 1.88, 43.62], [6.78, 1.89, 42.57], [5.18, 4.38, 41.88], [0.63, 1.89, 41.87], [2.23, 4.38, 41.17], [7.72, 4.36, 40.13], [4.44, 1.9, 39.88], [0.82, 1.88, 38.83], [2.44, 4.37, 38.13], [6.94, 1.88, 38.13], [5.32, 4.32, 37.46], [-0.15, 4.54, 36.52], [3.51, 1.55, 36.36], [6.46, 2.15, 33.65], [2.76, 4.21, 35.38], [0.93, 2.35, 34.84], [2.73, 7.11, 31.58], [0.42, 5.02, 32.98], [4.32, 6.87, 54.51], [0.62, 6.87, 53.95], [2.57, 9.36, 53.4], [6.97, 6.86, 52.98], [5.55, 9.35, 52.36], [-0.11, 9.35, 51.45], [3.19, 6.87, 51.11], [6.79, 6.86, 50.01], [5.18, 9.35, 49.38], [0.63, 6.86, 49.36], [2.23, 9.36, 48.67], [7.72, 9.34, 47.62], [4.44, 6.87, 47.37], [0.82, 6.86, 46.32], [2.44, 9.35, 45.62], [6.98, 6.86, 45.62], [5.38, 9.34, 44.92], [-0.11, 9.36, 43.87], [3.17, 6.85, 43.62], [6.78, 6.87, 42.57], [5.18, 9.35, 41.88], [0.63, 6.86, 41.87], [2.23, 9.36, 41.17], [7.72, 9.34, 40.13], [4.44, 6.87, 39.88], [0.82, 6.86, 38.83], [2.44, 9.35, 38.13], [6.97, 6.7, 38.09], [5.45, 9.22, 37.55], [-0.4, 9.74, 36.26], [3.05, 7.1, 36.04], [6.7, 6.74, 34.86], [5.24, 9.32, 34.66], [0.52, 7.41, 34.75], [2.26, 9.73, 33.89], [8.04, 8.11, 32.3]], "largest_force_eV_per_A": 0.075}, "notes_on_the_results": {"warnings": ["Ag₂SiO₃'s bare levels, and so the dipole, are those of its partly filled plane, and may be far from a real surface's. So may the line-up, where the crystals hardly bond.", "Ca₂Ge's bare levels, and so the dipole, are those of its partly filled plane, and may be far from a real surface's. So may the line-up, where the crystals hardly bond.", "The joined cell has rearranged, moving an atom of Ag in Ag₂SiO₃ by 3.0 Å and an atom of Ca in Ca₂Ge by 3.5 Å, and another search could end elsewhere.", "The crystals have begun to react or mix, and the values include that. These atoms have lost at least half of their shortest bonds to their own crystal, and are bonded to the other: 2 Ag of Ag₂SiO₃ (from O to Ge), 1 Ag of Ag₂SiO₃ (from O to Ca) and 2 Ca of Ca₂Ge (from Ge to O).", "Alone, the slab of Ca₂Ge has rearranged, moving an atom of Ca by 3.1 Å. Its bare levels are that slab's, and the work is measured against it."]}, "run_times": ["structure search with the learned potential PET-MAD and D3 (240 atoms): 973 s on 16 vCPUs (AMD EPYC).", "r²SCAN+rVV10 potentials and edges of a bulk crystal in our DFT code, 2 runs (12 to 24 atoms): 6 to 16 s each on 16 vCPUs (AMD EPYC).", "HSE06 band edges of a bulk crystal in our DFT code (24 atoms): 9 s on 60 vCPUs (AMD EPYC).", "HSE06 band edges of a bulk crystal in our DFT code (12 atoms): 10 s on 16 vCPUs (AMD EPYC).", "r²SCAN+rVV10 relaxation of a slab in our DFT code, 3 runs (72 to 240 atoms): 83 to 2,878 s each on 16 vCPUs (AMD EPYC).", "r²SCAN+rVV10 single point of a slab in our DFT code (240 atoms): 489 s on 60 vCPUs (AMD EPYC).", "r²SCAN+rVV10 single point of a slab in our DFT code, 2 runs (72 to 168 atoms): 57 to 202 s each on 16 vCPUs (AMD EPYC)."]}